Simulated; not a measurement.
{"series": "Wet etching by F⁻, with 3 further water molecules: Si(OH)–OSiH₃, with OSiH₃ or NHSiH₃ on the centre", "what_changes": "the number of NHSiH₃ groups on the centre", "about": "These values are gathered from the members' own records, and the series may have further members that aren't given here. A pair of members is compared in the methods that have both. The methods disagree on it if two put it in opposite orders, each by more than any stated margin, and it's otherwise too close to tell if one is within that margin. Signs are counted likewise. A percentage is null where the mean size is within the margin. Agreement between methods doesn't show that they're right.", "quantities": [{"quantity": "the free-energy barrier at 25 °C, in kJ/mol, as the largest rise from the separate reactants, their complex or an intermediate", "methods_and_checks": ["Each cluster is a free molecule, whose name gives the bond that breaks after a dash, or as atoms 1 and 2 of its SMILES, and one step's rate isn't a film's etch rate. The functionals' values are def2-TZVPD single points by PySCF 2.15.1, in SMD water unless another continuum is named, on B3LYP-D4's structures, which a learned potential proposed, and with B3LYP-D4's vibrations. Any CCSD(T) is Psi4 1.11's DLPNO, with MP2's correction to the basis limit and ωB97M-V's solvation. The separate reactants are the cluster alone, and the etchant with its waters, each at 1 mol/L but for water, which is pure. Every method's barrier is along the path whose top is the lowest found by ωB97M-V, though it may start from a minimum beside that path, and every method's highest free energy is on that same path, which needn't be the lowest by the other methods. These calculations missed their check against measurements. ωB97M-V's barriers are 13 kJ/mol (17%) off on average for molecules in water, and order 49 of 53 clearly different pairs rightly, but its differences are about as far off as the measured ones are large. Against films' etch rates it's 27 kJ/mol (30%) off for Si, Ge and their compounds, and 44 (54%) too low for metals' oxides. It orders only 24 of 35 clear pairs of films rightly, and wrongly makes nitride faster than silica in dilute HF, and Ge slower than Si in H₂O₂."], "members": [{"member": "Si(OSiH₃)₂(OH)–OSiH₃", "note": "Associative.", "ωB97M-V": 73.8, "PBE0-D3(BJ)": 77.0, "r²SCAN-D4": 64.8, "LC-ωPBE-D3(BJ)": 84.8, "CCSD(T)": 82.0, "ωB97M-V in C-PCM": 66.9}, {"member": "Si(NHSiH₃)(OSiH₃)(OH)–OSiH₃", "note": "Associative.", "ωB97M-V": 66.7, "PBE0-D3(BJ)": 70.3, "r²SCAN-D4": 57.5, "LC-ωPBE-D3(BJ)": 78.1, "ωB97M-V in C-PCM": 62.4}, {"member": "Si(NHSiH₃)₂(OH)–OSiH₃", "note": "Associative.", "ωB97M-V": 68.7, "PBE0-D3(BJ)": 70.9, "r²SCAN-D4": 57.6, "LC-ωPBE-D3(BJ)": 81.0, "ωB97M-V in C-PCM": 63.2}], "agreement": {"margin": 4.0, "all methods": {"on_each_member's_sign": {"agree": 3, "disagree": 0}, "on_each_pair's_order": {"agree": 1, "disagree": 0, "too_close_to_tell": 2}}, "PBE0-D3(BJ) against ωB97M-V": {"on_each_member's_sign": {"agree": 3, "disagree": 0}, "on_each_pair's_order": {"agree": 2, "disagree": 0, "too_close_to_tell": 1}, "mean_difference": 3.0, "mean_absolute_difference_as_percent_of_the_mean_size": 4.3, "mean_absolute_difference_in_changes_between_members_as_percent_of_their_mean_size": 19.7}, "r²SCAN-D4 against ωB97M-V": {"on_each_member's_sign": {"agree": 3, "disagree": 0}, "on_each_pair's_order": {"agree": 2, "disagree": 0, "too_close_to_tell": 1}, "mean_difference": -9.77, "mean_absolute_difference_as_percent_of_the_mean_size": 14.0, "mean_absolute_difference_in_changes_between_members_as_percent_of_their_mean_size": 29.6}, "LC-ωPBE-D3(BJ) against ωB97M-V": {"on_each_member's_sign": {"agree": 3, "disagree": 0}, "on_each_pair's_order": {"agree": 1, "disagree": 0, "too_close_to_tell": 2}, "mean_difference": 11.6, "mean_absolute_difference_as_percent_of_the_mean_size": 16.6, "mean_absolute_difference_in_changes_between_members_as_percent_of_their_mean_size": 18.3}, "ωB97M-V in C-PCM against ωB97M-V": {"on_each_member's_sign": {"agree": 3, "disagree": 0}, "on_each_pair's_order": {"agree": 1, "disagree": 0, "too_close_to_tell": 2}, "mean_difference": -5.57, "mean_absolute_difference_as_percent_of_the_mean_size": 8.0, "mean_absolute_difference_in_changes_between_members_as_percent_of_their_mean_size": 36.6}}}, {"quantity": "the path's highest free energy above the separate reactants at 25 °C, in kJ/mol", "methods_and_checks": ["Each cluster is a free molecule, whose name gives the bond that breaks after a dash, or as atoms 1 and 2 of its SMILES, and one step's rate isn't a film's etch rate. The functionals' values are def2-TZVPD single points by PySCF 2.15.1, in SMD water unless another continuum is named, on B3LYP-D4's structures, which a learned potential proposed, and with B3LYP-D4's vibrations. Any CCSD(T) is Psi4 1.11's DLPNO, with MP2's correction to the basis limit and ωB97M-V's solvation. The separate reactants are the cluster alone, and the etchant with its waters, each at 1 mol/L but for water, which is pure. Every method's barrier is along the path whose top is the lowest found by ωB97M-V, though it may start from a minimum beside that path, and every method's highest free energy is on that same path, which needn't be the lowest by the other methods. These calculations missed their check against measurements. ωB97M-V's barriers are 13 kJ/mol (17%) off on average for molecules in water, and order 49 of 53 clearly different pairs rightly, but its differences are about as far off as the measured ones are large. Against films' etch rates it's 27 kJ/mol (30%) off for Si, Ge and their compounds, and 44 (54%) too low for metals' oxides. It orders only 24 of 35 clear pairs of films rightly, and wrongly makes nitride faster than silica in dilute HF, and Ge slower than Si in H₂O₂."], "members": [{"member": "Si(OSiH₃)₂(OH)–OSiH₃", "ωB97M-V": 73.8, "PBE0-D3(BJ)": 77.0, "r²SCAN-D4": 64.8, "LC-ωPBE-D3(BJ)": 84.8, "CCSD(T)": 82.0, "ωB97M-V in C-PCM": 66.9}, {"member": "Si(NHSiH₃)(OSiH₃)(OH)–OSiH₃", "ωB97M-V": 66.7, "PBE0-D3(BJ)": 70.3, "r²SCAN-D4": 57.5, "LC-ωPBE-D3(BJ)": 78.1, "ωB97M-V in C-PCM": 62.4}, {"member": "Si(NHSiH₃)₂(OH)–OSiH₃", "ωB97M-V": 68.7, "PBE0-D3(BJ)": 70.9, "r²SCAN-D4": 57.6, "LC-ωPBE-D3(BJ)": 81.0, "ωB97M-V in C-PCM": 63.2}], "agreement": {"margin": 4.0, "all methods": {"on_each_member's_sign": {"agree": 3, "disagree": 0}, "on_each_pair's_order": {"agree": 1, "disagree": 0, "too_close_to_tell": 2}}, "PBE0-D3(BJ) against ωB97M-V": {"on_each_member's_sign": {"agree": 3, "disagree": 0}, "on_each_pair's_order": {"agree": 2, "disagree": 0, "too_close_to_tell": 1}, "mean_difference": 3.0, "mean_absolute_difference_as_percent_of_the_mean_size": 4.3, "mean_absolute_difference_in_changes_between_members_as_percent_of_their_mean_size": 19.7}, "r²SCAN-D4 against ωB97M-V": {"on_each_member's_sign": {"agree": 3, "disagree": 0}, "on_each_pair's_order": {"agree": 2, "disagree": 0, "too_close_to_tell": 1}, "mean_difference": -9.77, "mean_absolute_difference_as_percent_of_the_mean_size": 14.0, "mean_absolute_difference_in_changes_between_members_as_percent_of_their_mean_size": 29.6}, "LC-ωPBE-D3(BJ) against ωB97M-V": {"on_each_member's_sign": {"agree": 3, "disagree": 0}, "on_each_pair's_order": {"agree": 1, "disagree": 0, "too_close_to_tell": 2}, "mean_difference": 11.6, "mean_absolute_difference_as_percent_of_the_mean_size": 16.6, "mean_absolute_difference_in_changes_between_members_as_percent_of_their_mean_size": 18.3}, "ωB97M-V in C-PCM against ωB97M-V": {"on_each_member's_sign": {"agree": 3, "disagree": 0}, "on_each_pair's_order": {"agree": 1, "disagree": 0, "too_close_to_tell": 2}, "mean_difference": -5.57, "mean_absolute_difference_as_percent_of_the_mean_size": 8.0, "mean_absolute_difference_in_changes_between_members_as_percent_of_their_mean_size": 36.6}}}]}